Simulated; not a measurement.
{"series": "Clusters of 3 atoms on Co(0001)", "what_changes": "the metal", "about": "These values are gathered from the members' own records, and the series may have further members that aren't given here. A pair of members is compared in the methods that have both. The methods disagree on it if two put it in opposite orders, each by more than any stated margin, and it's otherwise too close to tell if one is within that margin. Signs are counted likewise. A percentage is null where the mean size is within the margin. Agreement between methods doesn't show that they're right.", "quantities": [{"quantity": "heaped less flat, for the whole cluster (positive if flat is lower), in eV", "methods_and_checks": ["Slab DFT in our DFT code, on the lowest flat and heaped clusters that a search with learned potentials and DFT found. Each semilocal method relaxed those, and any hybrid's or VASP's values are single points. A positive binding is a gain. One that breaks or much stretches a bond of the slab counts as reacted, and is used only where no other was found, or where most clusters react. A cluster is heaped if an atom sits on top of others, or stands over 1.2 Å above one and clearly further from the slab, so an upright one counts. Any other is called flat, and can be tilted, puckered or even three-dimensional. Either may be a saddle. This method missed our own marks against measurements. In r²SCAN+rVV10, dimers' binding on metals had a median error of 47% (0.09 eV; always guessing the measured median gives 34%), too strong in 6 of 14, with the right sign in 10 of 11 changes over 0.1 eV. Lone atoms' binding, nearly all on metals, had a median error of 26% (0.53 eV; always guessing the measured median gives 15%), too strong in 21 of 26, with the right sign in 48 of 62 changes over 0.1 eV. Whether the flat cluster of six is the lower gave the observed wetting in 50 of 59 pairs, and wrongly said 'wets' in 9 and 'does not wet' in 0, while guessing that metals alone are wetted gets 50. No nitride, silica or passivated face was among these. The search can miss a form's lowest cluster, and the slab, its mesh or a sheet's cell can be too small. A search of twice the effort from another seed, on 25 random pairs whose surface mostly stays intact, ended over 0.1 eV lower for 8 of 129 structures and as much higher for 1 (by at most 1.2 eV, or 11% of that one's binding against free atoms). It found 6 forms that the first hadn't, and missed 3. With a denser mesh (and a metal one layer thicker) or a wider sheet, the binding per atom of 12 clusters of four against free atoms moved by at most 0.09 eV (2%). Heaped less flat moved by at most 0.11 eV (10% of its mean size), but for one case whose new search missed the lowest heap, by 2.0 eV."], "members": [{"member": "Ag", "RPBE": 0.68, "r²SCAN+rVV10": 1.25}, {"member": "Au", "RPBE": 0.67, "r²SCAN+rVV10": 1.17}, {"member": "Ir", "RPBE": 1.58, "r²SCAN+rVV10": 1.89}, {"member": "Mg", "note": "Its heaped form is an upright chain, and not a compact mound. Its own record lists doubts.", "RPBE": 2.63, "r²SCAN+rVV10": 3.59}, {"member": "Pt", "RPBE": 1.64}, {"member": "Sn", "RPBE": 1.46, "r²SCAN+rVV10": 1.73}], "agreement": {"margin": 0.05, "r²SCAN+rVV10 against RPBE": {"on_each_member's_sign": {"agree": 5, "disagree": 0}, "on_each_pair's_order": {"agree": 9, "disagree": 0, "too_close_to_tell": 1}, "mean_difference": 0.522, "mean_absolute_difference_as_percent_of_the_mean_size": 37.2, "mean_absolute_difference_in_changes_between_members_as_percent_of_their_mean_size": 34.0}}}, {"quantity": "binding per atom, against lone adatoms, in eV", "methods_and_checks": ["Slab DFT in our DFT code, on the lowest flat and heaped clusters that a search with learned potentials and DFT found. Each semilocal method relaxed those, and any hybrid's or VASP's values are single points. A positive binding is a gain. One that breaks or much stretches a bond of the slab counts as reacted, and is used only where no other was found, or where most clusters react. A cluster is heaped if an atom sits on top of others, or stands over 1.2 Å above one and clearly further from the slab, so an upright one counts. Any other is called flat, and can be tilted, puckered or even three-dimensional. Either may be a saddle. This method missed our own marks against measurements. In r²SCAN+rVV10, dimers' binding on metals had a median error of 47% (0.09 eV; always guessing the measured median gives 34%), too strong in 6 of 14, with the right sign in 10 of 11 changes over 0.1 eV. Lone atoms' binding, nearly all on metals, had a median error of 26% (0.53 eV; always guessing the measured median gives 15%), too strong in 21 of 26, with the right sign in 48 of 62 changes over 0.1 eV. Whether the flat cluster of six is the lower gave the observed wetting in 50 of 59 pairs, and wrongly said 'wets' in 9 and 'does not wet' in 0, while guessing that metals alone are wetted gets 50. No nitride, silica or passivated face was among these. The search can miss a form's lowest cluster, and the slab, its mesh or a sheet's cell can be too small. A search of twice the effort from another seed, on 25 random pairs whose surface mostly stays intact, ended over 0.1 eV lower for 8 of 129 structures and as much higher for 1 (by at most 1.2 eV, or 11% of that one's binding against free atoms). It found 6 forms that the first hadn't, and missed 3. With a denser mesh (and a metal one layer thicker) or a wider sheet, the binding per atom of 12 clusters of four against free atoms moved by at most 0.09 eV (2%). Heaped less flat moved by at most 0.11 eV (10% of its mean size), but for one case whose new search missed the lowest heap, by 2.0 eV."], "members": [{"member": "Ag", "RPBE": 0.04, "r²SCAN+rVV10": 0.13}, {"member": "Al", "RPBE": 0.32, "r²SCAN+rVV10": 0.18}, {"member": "Au", "RPBE": 0.03, "r²SCAN+rVV10": 0.12}, {"member": "Bi", "note": "In r²SCAN+rVV10 its lone adatom is another, from a wider search. Its own record lists doubts.", "RPBE": 0.12, "r²SCAN+rVV10": 0.06}, {"member": "Co", "RPBE": 0.24, "r²SCAN+rVV10": 0.21}, {"member": "Cu", "RPBE": 0.17, "r²SCAN+rVV10": 0.24}, {"member": "Fe", "RPBE": 0.19, "r²SCAN+rVV10": 0.21}, {"member": "In", "RPBE": 0.04, "r²SCAN+rVV10": 0.04}, {"member": "Ir", "RPBE": 0.35, "r²SCAN+rVV10": 0.3}, {"member": "Mg", "note": "Its heaped form is an upright chain, and not a compact mound. Its own record lists doubts.", "RPBE": 0.04, "r²SCAN+rVV10": -0.07}, {"member": "Mo", "RPBE": 0.8, "r²SCAN+rVV10": 0.94}, {"member": "Nb", "RPBE": 0.14, "r²SCAN+rVV10": 0.15}, {"member": "Ni", "RPBE": 0.27, "r²SCAN+rVV10": 0.42}, {"member": "Pd", "note": "Its own record lists doubts.", "RPBE": 0.17, "r²SCAN+rVV10": 0.27}, {"member": "Pt", "RPBE": 0.26, "r²SCAN+rVV10": 0.35}, {"member": "Re", "RPBE": 1.21, "r²SCAN+rVV10": 1.29}, {"member": "Ru", "RPBE": 0.35, "r²SCAN+rVV10": 0.27}, {"member": "Sb", "note": "In r²SCAN+rVV10 its lone adatom is another, from a wider search. Its own record lists doubts.", "RPBE": 0.12, "r²SCAN+rVV10": 0.06}, {"member": "Sn", "RPBE": 0.17, "r²SCAN+rVV10": 0.08}, {"member": "Ta", "RPBE": 0.22, "r²SCAN+rVV10": 0.28}, {"member": "Ti", "RPBE": 0.02, "r²SCAN+rVV10": -0.13}, {"member": "Zn", "note": "Its heaped form is an upright chain, and not a compact mound. Its own record lists doubts.", "RPBE": 0.05, "r²SCAN+rVV10": 0.04}], "agreement": {"margin": 0.04, "r²SCAN+rVV10 against RPBE": {"on_each_member's_sign": {"agree": 16, "disagree": 0, "too_close_to_tell": 6}, "on_each_pair's_order": {"agree": 157, "disagree": 15, "too_close_to_tell": 59}, "mean_difference": 0.00545, "mean_absolute_difference_as_percent_of_the_mean_size": 31.6, "mean_absolute_difference_in_changes_between_members_as_percent_of_their_mean_size": 42.0}}}, {"quantity": "energy per atom over the bulk metal, in eV", "methods_and_checks": ["Slab DFT in our DFT code, on the lowest flat and heaped clusters that a search with learned potentials and DFT found. Each semilocal method relaxed those, and any hybrid's or VASP's values are single points. A positive binding is a gain. One that breaks or much stretches a bond of the slab counts as reacted, and is used only where no other was found, or where most clusters react. A cluster is heaped if an atom sits on top of others, or stands over 1.2 Å above one and clearly further from the slab, so an upright one counts. Any other is called flat, and can be tilted, puckered or even three-dimensional. Either may be a saddle. This method missed our own marks against measurements. In r²SCAN+rVV10, dimers' binding on metals had a median error of 47% (0.09 eV; always guessing the measured median gives 34%), too strong in 6 of 14, with the right sign in 10 of 11 changes over 0.1 eV. Lone atoms' binding, nearly all on metals, had a median error of 26% (0.53 eV; always guessing the measured median gives 15%), too strong in 21 of 26, with the right sign in 48 of 62 changes over 0.1 eV. Whether the flat cluster of six is the lower gave the observed wetting in 50 of 59 pairs, and wrongly said 'wets' in 9 and 'does not wet' in 0, while guessing that metals alone are wetted gets 50. No nitride, silica or passivated face was among these. The search can miss a form's lowest cluster, and the slab, its mesh or a sheet's cell can be too small. A search of twice the effort from another seed, on 25 random pairs whose surface mostly stays intact, ended over 0.1 eV lower for 8 of 129 structures and as much higher for 1 (by at most 1.2 eV, or 11% of that one's binding against free atoms). It found 6 forms that the first hadn't, and missed 3. With a denser mesh (and a metal one layer thicker) or a wider sheet, the binding per atom of 12 clusters of four against free atoms moved by at most 0.09 eV (2%). Heaped less flat moved by at most 0.11 eV (10% of its mean size), but for one case whose new search missed the lowest heap, by 2.0 eV."], "members": [{"member": "Ag", "RPBE": 0.03, "r²SCAN+rVV10": 0.21}, {"member": "Al", "RPBE": -0.28, "r²SCAN+rVV10": -0.36}, {"member": "Au", "RPBE": -0.16, "r²SCAN+rVV10": 0.09}, {"member": "Co", "RPBE": 0.76, "r²SCAN+rVV10": 0.73}, {"member": "Cu", "RPBE": 0.35, "r²SCAN+rVV10": 0.52}, {"member": "Fe", "RPBE": 0.65, "r²SCAN+rVV10": 0.59}, {"member": "Ir", "RPBE": 1.2, "r²SCAN+rVV10": 1.43}, {"member": "Mg", "note": "Its heaped form is an upright chain, and not a compact mound. Its own record lists doubts.", "RPBE": -0.28, "r²SCAN+rVV10": -0.46}, {"member": "Mo", "RPBE": 1.44, "r²SCAN+rVV10": 1.66}, {"member": "Nb", "RPBE": 1.0, "r²SCAN+rVV10": 1.1}, {"member": "Ni", "RPBE": 0.58, "r²SCAN+rVV10": 0.65}, {"member": "Pd", "note": "Its own record lists doubts.", "RPBE": 0.08, "r²SCAN+rVV10": 0.28}, {"member": "Pt", "RPBE": 0.17, "r²SCAN+rVV10": 0.38}, {"member": "Re", "RPBE": 2.0, "r²SCAN+rVV10": 2.36}, {"member": "Ru", "RPBE": 1.44, "r²SCAN+rVV10": 1.47}, {"member": "Ta", "RPBE": 1.25, "r²SCAN+rVV10": 1.46}, {"member": "Ti", "RPBE": 0.0, "r²SCAN+rVV10": 0.02}, {"member": "Zn", "note": "Its heaped form is an upright chain, and not a compact mound. Its own record lists doubts.", "RPBE": -0.23, "r²SCAN+rVV10": -0.11}], "agreement": {"margin": 0.04, "r²SCAN+rVV10 against RPBE": {"on_each_member's_sign": {"agree": 15, "disagree": 1, "too_close_to_tell": 2}, "on_each_pair's_order": {"agree": 145, "disagree": 2, "too_close_to_tell": 6}, "mean_difference": 0.112, "mean_absolute_difference_as_percent_of_the_mean_size": 22.9, "mean_absolute_difference_in_changes_between_members_as_percent_of_their_mean_size": 19.7}}}]}